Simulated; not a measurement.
{"series": "Local modes of v_O–H_i(-3) across hosts", "what_changes": "the host", "about": "These values are gathered from the members' own records, and the series may have further members that aren't given here. A pair of members is compared in the methods that have both. The methods disagree on it if two put it in opposite orders, each by more than any stated margin, and it's otherwise too close to tell if one is within that margin. Signs are counted likewise. A percentage is null where the mean size is within the margin. Agreement between methods doesn't show that they're right.", "quantities": [{"quantity": "the harmonic wavenumber of the highest local vibrational mode of the defect's light atoms and their neighbours, in cm⁻¹", "methods_and_checks": ["Plane-wave PAW DFT in VASP, by finite displacements, in cells of 64 to 224 sites. Each method relaxes the defect itself, on one fixed lattice. A mode counts as local only outside the host's phonon bands, so a defect with none may still vibrate faster than one whose mode lies in a gap between them. Another method's value is for the mode that is highest in r²SCAN, though it may not be that method's own highest. It's r²SCAN's value times their ratio, which may be from a smaller cell or fewer k-points. A small v is a vacancy. For modes of H, r²SCAN passed a check against 43 measured lines, mostly stretches, in Si, Ge, III–V and II–VI compounds and oxides. Taking the anharmonic fundamental where one is given, it was 3.3% off on average and 12% at worst, and its changes between defects in one host were 15% off, with the right sign in all 61 that were over 3%. Ten of those stretches have only a harmonic value, which was 5% too high on average. With the same anharmonic shifts, HSE06 was about 4% off (mostly too high), PBEsol 6% (mostly too low) and RPBE 3%."], "members": [{"member": "Hf₀.₅Zr₀.₅O₂ in hafnia's polar orthorhombic form, with Hf and Zr in alternate (001) planes", "note": "In r²SCAN it lies 104% above the host's phonon bands. The light atom with the largest share is H (99%), which is nearest to Zr at 1.97 Å and Hf at 2.03 Å.", "r²SCAN": 1602.0, "HSE06": 1608.0, "PBEsol": 1557.0, "RPBE": 1607.0}, {"member": "hafnon, HfSiO₄", "note": "In r²SCAN it lies 52% above the host's phonon bands. The light atom with the largest share is H (99%), which is nearest to Si at 1.74 Å and Hf at 1.86 Å.", "r²SCAN": 1700.0, "HSE06": 1709.0, "PBEsol": 1626.0, "RPBE": 1644.0}, {"member": "polar orthorhombic HfO₂", "note": "In r²SCAN it lies 137% above the host's phonon bands. The light atom with the largest share is H (99%), which is nearest to Hf at 1.87 Å and Hf at 1.92 Å. Its form may be metastable in r²SCAN.", "r²SCAN": 1865.0, "HSE06": 1847.0, "PBEsol": 1810.0, "RPBE": 1858.0}, {"member": "wurtzite BeO", "note": "In r²SCAN it lies 92% above the host's phonon bands. The light atom with the largest share is H (93%), which is nearest to Be at 1.33 Å and Be at 1.43 Å.", "r²SCAN": 2096.0, "HSE06": 2092.0, "PBEsol": 2015.0, "RPBE": 2052.0}, {"member": "zircon, ZrSiO₄", "note": "In r²SCAN it lies 50% above the host's phonon bands. The light atom with the largest share is H (99%), which is nearest to Si at 1.77 Å and Zr at 1.88 Å.", "r²SCAN": 1656.0, "HSE06": 1676.0, "PBEsol": 1591.0, "RPBE": 1611.0}, {"member": "α-Al₂O₃", "note": "In r²SCAN it lies 123% above the host's phonon bands. The light atom with the largest share is H (98%), which is nearest to Al at 1.58 Å and Al at 1.66 Å.", "r²SCAN": 1957.0, "HSE06": 1956.0, "PBEsol": 1752.0, "RPBE": 1852.0}], "agreement": {"margin": 10.0, "all methods": {"on_each_member's_sign": {"agree": 6, "disagree": 0}, "on_each_pair's_order": {"agree": 13, "disagree": 1, "too_close_to_tell": 1}}, "HSE06 against r²SCAN": {"on_each_member's_sign": {"agree": 6, "disagree": 0}, "on_each_pair's_order": {"agree": 15, "disagree": 0}, "mean_difference": 2.0, "mean_absolute_difference_as_percent_of_the_mean_size": 0.5, "mean_absolute_difference_in_changes_between_members_as_percent_of_their_mean_size": 6.7}, "PBEsol against r²SCAN": {"on_each_member's_sign": {"agree": 6, "disagree": 0}, "on_each_pair's_order": {"agree": 14, "disagree": 1}, "mean_difference": -87.5, "mean_absolute_difference_as_percent_of_the_mean_size": 4.8, "mean_absolute_difference_in_changes_between_members_as_percent_of_their_mean_size": 25.1}, "RPBE against r²SCAN": {"on_each_member's_sign": {"agree": 6, "disagree": 0}, "on_each_pair's_order": {"agree": 13, "disagree": 0, "too_close_to_tell": 2}, "mean_difference": -42.0, "mean_absolute_difference_as_percent_of_the_mean_size": 2.4, "mean_absolute_difference_in_changes_between_members_as_percent_of_their_mean_size": 19.7}}}]}